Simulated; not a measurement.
{"material": "Fm-3m K₂O(111) on Fddd Ag₂SO₄(001)", "family": "junctions of semiconductors and insulators", "design": {"substrate": "Ag2SO4", "film": "K2O", "fit": 1}, "method": "One abrupt interface between two stoichiometric slabs in vacuum, at 0 K, with the film strained to the substrate. Indices are on the axes of each space group's standard setting. Each crystal was relaxed beforehand in r²SCAN+rVV10 in VASP. The learned potential PET-MAD ranked its faces and endings, and with D3 chose the arrangement, and but for magnetic metals and some other magnets set the film's thinning and inner displacements and each slab's far face, which DFT holds as they are. r²SCAN+rVV10 in our DFT code (PAW, 480 eV, dipole correction) relaxed up to 6 Å on each side of the interface, and the same atoms of each slab alone, for up to three pairs of endings. The values are those of the pair with the highest work of separation less the cost of its two cuts, which is the potential's less what the bare slabs gain in DFT. Band edges are those of the unstrained bulk crystals in HSE06, plus any spin–orbit shift from r²SCAN in VASP, lined up by the atoms' potentials in each slab's middle, and followed to the interface along any field there.", "check_against_measurements": {"summary": "The valence offsets were compared with published measurements on 103 pairs, whatever face was measured, and the conduction offsets on 40, many of them derived from measured gaps. They were 0.91 and 0.93 eV off (root mean square). Half of the valence offsets were within 0.38 eV, but 19 missed by over 1 eV, and the worst by 3.9 eV. Sorted afterwards, those with a face that is said to be made neutral by a partly filled plane, or with a warning of a field, did no better than predicting no change, and those with a gap of over 6 eV were about 1.2 eV off. The work and the dipole are unchecked. About a fifth of the library was added after this comparison: most of its magnets, ordered alloys and semimetals, every crystal of over 24 atoms, and those with Pr, Nd or a noble gas.", "properties": {"valence offset": {"bar": "missed, with a mean error in a change of 0.92 eV, against a bar of 0.35 and 1.76 for predicting no change", "least_change_taken_as_resolved": "0.95 eV"}, "conduction offset": {"bar": "missed, with a mean error in a change of 0.70 eV, against a bar of 0.35 and 1.42 for predicting no change", "least_change_taken_as_resolved": "0.95 eV"}}}, "known_limit": "Our DFT code often warns that a k-mesh, which is shifted off Γ, lacks the crystal's symmetry. For 107 bulk crystals with that warning, the HSE06 gaps were within 0.1 eV of VASP's. Its effect on the slabs is untested.", "warnings": ["Nothing tests how far the two crystals would react in time, or whether this interface could be grown. Other faces, endings or oxygen contents can give very different values."], "caution": "Some of these results are doubtful; see the notes after them.", "substrate": {"formula": "Ag2SO4", "space_group": "Fddd", "lattice_lengths_A": [5.774, 10.155, 12.617], "face": "(001)", "cells_in_the_ending": 1, "outer_planes_before_relaxing": "O₂, Ag₂S at 0.9 Å, O₂ at 1.7 Å", "on_the_relaxed_bare_face": "each element's outermost atom lies at a depth of 0.0 Å for O, 0.8 Å for S and 0.9 Å for Ag", "hse06_gap_eV": 3.16, "r2scan_rvv10_gap_without_spin_orbit_coupling_eV": 1.77, "spin_orbit_coupling_included": true, "bare_ionisation_energy_eV": 7.1, "bare_electron_affinity_eV": 3.94}, "film": {"formula": "K2O", "space_group": "Fm-3m", "lattice_lengths_A": [6.331, 6.331, 6.331], "face": "(111)", "cells_in_the_ending": 1, "outer_planes_before_relaxing": "K, O at 0.9 Å, K at 1.8 Å", "on_the_relaxed_bare_face": "each element's outermost atom lies at a depth of 0.0 Å for K and 1.0 Å for O", "note": "The lattice lengths are the unstrained crystal's, and the bare levels the strained film's.", "hse06_gap_eV": 3.22, "r2scan_rvv10_gap_without_spin_orbit_coupling_eV": 2.21, "spin_orbit_coupling_included": false, "bare_ionisation_energy_eV": 2.63, "bare_electron_affinity_eV": -0.58}, "fit": "7 cells of K₂O(111) on 4 of Ag₂SO₄(001), with [12-3] along [100], in 117.3 Å² and 273 atoms; the film is strained by −1.0% and −2.5% in the plane and +2.1% along its normal", "values": {"valence_offset_eV": 1.88, "conduction_offset_eV": 1.93, "work_of_separation_J_per_m2": 0.47, "shortest_distance_across_A": 2.63, "interface_dipole_eV": -2.6, "alignment": "staggered (type II), with the lower conduction edge in Ag₂SO₄ and the higher valence edge in K₂O"}, "standard_errors": {}, "definitions": {"valence_offset_eV": "The film's valence edge less the substrate's.", "conduction_offset_eV": "The film's conduction edge less the substrate's.", "work_of_separation_J_per_m2": "The energy to part the interface into two relaxed slabs, with the film still strained.", "shortest_distance_across_A": "The shortest distance between an atom of the substrate and one of the film.", "interface_dipole_eV": "How far joining raises the film's levels against the substrate's, from where a common vacuum level puts them."}, "search": ["the learned potential PET-MAD, with D3's dispersion, relaxed 32 placings, and has a work of separation of 0.68 J/m² for this one", "Ag₂SO₄ ends, before relaxing and in one cell of its face, in O₂, Ag₂S at 0.9 Å, O₂ at 1.7 Å", "K₂O ends, before relaxing and in one cell of its face, in K, O at 0.9 Å, K at 1.8 Å"], "other_endings": [], "bonding": "shortest distance across 2.63 Å (K–O, the film's atom first); contacts within 1.17 times their covalent radii and 0.7 Å of both atoms' shortest: K–O 9.4 per nm² at 2.63–3.11 Å, K–Ag 1.7 per nm² at 3.39–3.42 Å, K–S 1.7 per nm² at 3.47–3.53 Å", "structure": {"cell_A": [[11.549, 0.0, 0.0], [-5.774, 10.155, 0.0], [0.0, 0.0, 50.4]], "symbols": "O O Ag Ag S O O O O Ag Ag S O O O O Ag Ag S O O O O Ag Ag S O O O O Ag Ag S O O O O Ag Ag S O O O O Ag Ag S O O O O Ag Ag S O O O O Ag Ag S O O O O Ag Ag S O O O O Ag Ag S O O O O Ag Ag S O O O O Ag Ag S O O O O Ag Ag S O O O O Ag Ag S O O O O Ag Ag S O O O O Ag Ag S O O O O Ag Ag S O O O O Ag Ag S O O O O Ag Ag S O O O O Ag Ag S O O O O Ag Ag S O O O O Ag Ag S O O O O Ag Ag S O O K O K K O K K O K K O K K O K K O K K O K K O K K O K K O K K O K K O K K O K K O K K O K K O K K O K K O K K O K K O K K O K K O K K O K K O K K O K K O K K O K K O K K O K K O K K O K K O K K O K K O K K O K", "substrate_atoms": 168, "positions_from_the_learned_potential_A": [[2.29, 1.65, 6.55], [0.59, 3.42, 6.55], [-1.37, 4.31, 7.47], [4.27, 0.81, 7.48], [1.44, 2.54, 7.38], [2.32, 3.41, 8.24], [0.58, 1.67, 8.25], [-0.85, 4.21, 9.84], [3.74, 0.87, 9.84], [2.84, 3.27, 10.61], [0.04, 1.81, 10.62], [2.89, 0.0, 10.69], [2.04, 0.87, 11.55], [0.84, 4.21, 11.55], [-0.6, 1.67, 12.99], [3.49, 3.41, 12.99], [1.44, 4.38, 13.85], [1.44, 0.7, 13.85], [4.33, 2.54, 13.85], [-0.6, 3.41, 14.71], [3.49, 1.67, 14.71], [2.04, 4.21, 16.14], [0.84, 0.87, 16.14], [-0.0, 3.24, 17.0], [2.89, 1.84, 17.0], [5.77, 0.0, 17.0], [4.93, 0.87, 17.86], [-2.04, 4.21, 17.86], [2.26, 1.89, 19.37], [0.52, 3.61, 19.36], [-1.55, 4.45, 20.22], [4.24, 0.87, 20.19], [1.39, 2.76, 20.21], [2.24, 3.66, 21.06], [0.56, 1.87, 21.07], [-0.8, 4.26, 22.86], [3.47, 1.2, 22.8], [2.71, 3.61, 23.34], [-0.01, 1.93, 23.31], [2.68, 0.16, 23.53], [1.76, 0.83, 24.49], [0.9, 4.44, 24.59], [-0.6, 6.73, 6.55], [-2.29, 8.5, 6.55], [-4.26, 9.39, 7.47], [1.38, 5.89, 7.48], [-1.44, 7.62, 7.38], [-0.57, 8.48, 8.24], [-2.31, 6.75, 8.25], [-3.74, 9.29, 9.84], [0.85, 5.94, 9.84], [-0.05, 8.35, 10.61], [-2.84, 6.89, 10.62], [-0.0, 5.08, 10.69], [-0.84, 5.95, 11.55], [-2.04, 9.29, 11.55], [-3.49, 6.75, 12.99], [0.6, 8.48, 12.99], [-1.44, 9.46, 13.85], [-1.44, 5.78, 13.85], [1.44, 7.62, 13.85], [-3.49, 8.48, 14.71], [0.6, 6.75, 14.71], [-0.84, 9.29, 16.14], [-2.04, 5.95, 16.14], [-2.89, 8.31, 17.0], [-0.0, 6.92, 17.0], [2.89, 5.08, 17.0], [2.04, 5.95, 17.86], [-4.93, 9.29, 17.86], [-0.63, 6.84, 19.45], [-2.43, 8.48, 19.39], [-4.38, 9.66, 20.14], [1.43, 6.08, 20.22], [-1.52, 7.72, 20.26], [-0.7, 8.7, 21.04], [-2.29, 6.85, 21.2], [-3.88, 9.49, 22.57], [0.68, 6.22, 22.94], [-0.15, 8.66, 23.35], [-2.87, 7.02, 23.46], [-0.07, 5.22, 23.75], [-1.04, 5.93, 24.63], [-2.16, 9.4, 24.26], [8.06, 1.65, 6.55], [6.37, 3.42, 6.55], [4.4, 4.31, 7.47], [10.04, 0.81, 7.48], [7.22, 2.54, 7.38], [8.09, 3.41, 8.24], [6.35, 1.67, 8.25], [4.92, 4.21, 9.84], [9.51, 0.87, 9.84], [8.61, 3.27, 10.61], [5.82, 1.81, 10.62], [8.66, 0.0, 10.69], [7.82, 0.87, 11.55], [6.62, 4.21, 11.55], [5.17, 1.67, 12.99], [9.26, 3.41, 12.99], [7.22, 4.38, 13.85], [7.22, 0.7, 13.85], [10.1, 2.54, 13.85], [5.17, 3.41, 14.71], [9.26, 1.67, 14.71], [7.82, 4.21, 16.14], [6.62, 0.87, 16.14], [5.77, 3.24, 17.0], [8.66, 1.84, 17.0], [11.55, 0.0, 17.0], [10.7, 0.87, 17.86], [3.73, 4.21, 17.86], [8.19, 1.6, 19.35], [6.47, 3.33, 19.42], [4.41, 4.14, 20.21], [10.2, 0.54, 20.15], [7.31, 2.41, 20.22], [8.14, 3.24, 21.16], [6.45, 1.47, 21.0], [5.1, 4.02, 22.94], [9.64, 0.61, 22.6], [8.62, 3.21, 23.42], [5.82, 1.57, 23.24], [2.96, 10.01, 23.5], [7.85, 0.83, 24.22], [6.87, 4.34, 24.57], [5.18, 6.73, 6.55], [3.48, 8.5, 6.55], [1.52, 9.39, 7.47], [7.15, 5.89, 7.48], [4.33, 7.62, 7.38], [5.21, 8.48, 8.24], [3.46, 6.75, 8.25], [2.03, 9.29, 9.84], [6.63, 5.94, 9.84], [5.73, 8.35, 10.61], [2.93, 6.89, 10.62], [5.77, 5.08, 10.69], [4.93, 5.95, 11.55], [3.73, 9.29, 11.55], [2.29, 6.75, 12.99], [6.37, 8.48, 12.99], [4.33, 9.46, 13.85], [4.33, 5.78, 13.85], [7.22, 7.62, 13.85], [2.29, 8.48, 14.71], [6.37, 6.75, 14.71], [4.93, 9.29, 16.14], [3.73, 5.95, 16.14], [2.89, 8.31, 17.0], [5.77, 6.92, 17.0], [8.66, 5.08, 17.0], [7.82, 5.95, 17.86], [0.84, 9.29, 17.86], [5.26, 6.55, 19.36], [3.54, 8.28, 19.37], [1.52, 9.25, 20.18], [7.35, 5.71, 20.21], [4.42, 7.43, 20.21], [5.28, 8.32, 21.03], [3.59, 6.56, 21.1], [2.1, 9.07, 22.71], [6.64, 5.92, 22.72], [5.68, 8.35, 23.3], [3.04, 6.64, 23.39], [5.91, 5.04, 23.68], [4.98, 5.88, 24.51], [3.75, 9.21, 24.47], [-2.12, 9.53, 43.85], [-1.29, 7.11, 42.78], [0.35, 9.05, 41.84], [-1.29, 7.1, 40.0], [0.37, 9.04, 39.05], [-2.11, 9.52, 38.13], [0.37, 9.04, 36.28], [-2.11, 9.52, 35.34], [-1.29, 7.11, 34.4], [-2.11, 9.52, 32.54], [-1.29, 7.11, 31.67], [0.35, 9.04, 30.64], [-1.29, 7.06, 28.77], [0.35, 9.0, 27.95], [-2.13, 9.54, 26.89], [0.35, 2.27, 43.85], [-4.59, 10.01, 42.78], [2.83, 1.79, 41.84], [-4.59, 10.0, 40.0], [2.84, 1.78, 39.05], [0.36, 2.27, 38.13], [2.84, 1.78, 36.28], [0.37, 2.27, 35.34], [-4.58, 10.01, 34.4], [0.37, 2.27, 32.54], [-4.59, 10.0, 31.67], [2.84, 1.77, 30.66], [-4.62, 9.99, 28.76], [2.85, 1.81, 28.01], [0.55, 2.31, 26.69], [5.3, 8.08, 43.85], [6.13, 5.66, 42.78], [-3.77, 7.6, 41.84], [6.14, 5.65, 40.0], [-3.76, 7.59, 39.05], [5.31, 8.07, 38.13], [-3.76, 7.59, 36.28], [5.32, 8.07, 35.34], [6.14, 5.66, 34.4], [5.32, 8.07, 32.54], [6.14, 5.67, 31.67], [-3.76, 7.6, 30.64], [6.17, 5.67, 28.79], [-3.78, 7.57, 27.93], [5.22, 8.01, 26.67], [8.6, 5.17, 43.85], [9.43, 2.76, 42.78], [-0.47, 4.69, 41.84], [9.44, 2.75, 40.0], [-0.46, 4.69, 39.05], [-2.94, 5.17, 38.13], [-0.46, 4.69, 36.28], [-2.93, 5.17, 35.34], [9.44, 2.75, 34.4], [-2.93, 5.17, 32.54], [9.44, 2.75, 31.7], [-0.46, 4.69, 30.69], [9.49, 2.75, 28.76], [-0.43, 4.66, 28.07], [8.61, 5.15, 26.68], [7.78, 0.82, 43.85], [2.83, 8.56, 42.78], [10.25, 0.34, 41.84], [2.84, 8.55, 40.0], [10.27, 0.33, 39.05], [7.79, 0.82, 38.13], [10.27, 0.33, 36.28], [7.79, 0.82, 35.34], [2.84, 8.56, 34.4], [7.79, 0.82, 32.54], [2.83, 8.55, 31.67], [10.25, 0.33, 30.66], [2.84, 8.49, 28.79], [10.26, 0.3, 28.02], [7.85, 0.75, 26.87], [1.18, 6.62, 43.85], [2.0, 4.21, 42.78], [3.65, 6.14, 41.84], [2.01, 4.2, 40.0], [3.67, 6.14, 39.05], [1.19, 6.62, 38.13], [3.67, 6.14, 36.28], [1.19, 6.62, 35.34], [2.01, 4.2, 34.4], [1.19, 6.62, 32.54], [2.03, 4.2, 31.69], [3.68, 6.14, 30.66], [2.06, 4.19, 28.84], [3.65, 6.12, 27.97], [1.13, 6.49, 26.76], [4.48, 3.72, 43.85], [5.3, 1.31, 42.78], [6.95, 3.24, 41.84], [5.31, 1.3, 40.0], [6.97, 3.24, 39.05], [4.49, 3.72, 38.13], [6.97, 3.23, 36.28], [4.49, 3.72, 35.34], [5.31, 1.3, 34.4], [4.49, 3.72, 32.54], [5.31, 1.3, 31.67], [6.98, 3.24, 30.66], [5.33, 1.33, 28.77], [6.97, 3.24, 28.02], [4.6, 3.84, 26.72]], "relaxed_positions_A": [[2.29, 1.65, 6.55], [0.59, 3.42, 6.55], [-1.37, 4.31, 7.47], [4.27, 0.81, 7.48], [1.44, 2.54, 7.38], [2.32, 3.41, 8.24], [0.58, 1.67, 8.25], [-0.85, 4.21, 9.84], [3.74, 0.87, 9.84], [2.84, 3.27, 10.61], [0.04, 1.81, 10.62], [2.89, 0.0, 10.69], [2.04, 0.87, 11.55], [0.84, 4.21, 11.55], [-0.6, 1.67, 12.99], [3.49, 3.41, 12.99], [1.44, 4.38, 13.85], [1.44, 0.7, 13.85], [4.33, 2.54, 13.85], [-0.6, 3.41, 14.71], [3.49, 1.67, 14.71], [2.04, 4.21, 16.14], [0.84, 0.87, 16.14], [0.0, 3.24, 17.0], [2.89, 1.84, 17.0], [5.77, 0.0, 17.0], [4.93, 0.87, 17.86], [-2.04, 4.21, 17.86], [2.26, 1.89, 19.33], [0.48, 3.57, 19.3], [-1.51, 4.49, 20.26], [4.22, 0.9, 20.25], [1.37, 2.75, 20.16], [2.2, 3.69, 20.98], [0.57, 1.88, 21.05], [-0.82, 4.34, 22.72], [3.46, 1.23, 22.7], [2.73, 3.6, 23.31], [-0.12, 1.97, 23.31], [2.66, 0.21, 23.44], [1.75, 0.88, 24.4], [0.86, 4.46, 24.49], [-0.6, 6.73, 6.55], [-2.29, 8.5, 6.55], [-4.26, 9.39, 7.47], [1.38, 5.89, 7.48], [-1.44, 7.62, 7.38], [-0.57, 8.48, 8.24], [-2.31, 6.75, 8.25], [-3.74, 9.29, 9.84], [0.85, 5.94, 9.84], [-0.05, 8.35, 10.61], [-2.84, 6.89, 10.62], [-0.0, 5.08, 10.69], [-0.84, 5.95, 11.55], [-2.04, 9.29, 11.55], [-3.49, 6.75, 12.99], [0.6, 8.48, 12.99], [-1.44, 9.46, 13.85], [-1.44, 5.78, 13.85], [1.44, 7.62, 13.85], [-3.49, 8.48, 14.71], [0.6, 6.75, 14.71], [-0.84, 9.29, 16.14], [-2.04, 5.95, 16.14], [-2.89, 8.31, 17.0], [0.0, 6.92, 17.0], [2.89, 5.08, 17.0], [2.04, 5.95, 17.86], [-4.93, 9.29, 17.86], [-0.63, 6.87, 19.39], [-2.44, 8.5, 19.32], [-4.38, 9.65, 20.15], [1.36, 6.04, 20.29], [-1.52, 7.74, 20.2], [-0.71, 8.73, 20.98], [-2.29, 6.88, 21.14], [-3.9, 9.54, 22.48], [0.69, 6.27, 22.85], [-0.14, 8.65, 23.32], [-2.93, 7.09, 23.45], [-0.09, 5.26, 23.65], [-1.05, 5.97, 24.53], [-2.18, 9.45, 24.18], [8.06, 1.65, 6.55], [6.37, 3.42, 6.55], [4.4, 4.31, 7.47], [10.04, 0.81, 7.48], [7.22, 2.54, 7.38], [8.09, 3.41, 8.24], [6.35, 1.67, 8.25], [4.92, 4.21, 9.84], [9.51, 0.87, 9.84], [8.61, 3.27, 10.61], [5.82, 1.81, 10.62], [8.66, 0.0, 10.69], [7.82, 0.87, 11.55], [6.62, 4.21, 11.55], [5.17, 1.67, 12.99], [9.26, 3.41, 12.99], [7.22, 4.38, 13.85], [7.22, 0.7, 13.85], [10.1, 2.54, 13.85], [5.17, 3.41, 14.71], [9.26, 1.67, 14.71], [7.82, 4.21, 16.14], [6.62, 0.87, 16.14], [5.77, 3.24, 17.0], [8.66, 1.84, 17.0], [11.55, 0.0, 17.0], [10.7, 0.87, 17.86], [3.73, 4.21, 17.86], [8.19, 1.61, 19.31], [6.45, 3.32, 19.37], [4.44, 4.15, 20.27], [10.19, 0.55, 20.16], [7.31, 2.41, 20.19], [8.11, 3.25, 21.12], [6.45, 1.47, 20.97], [5.12, 3.99, 22.83], [9.67, 0.55, 22.49], [8.71, 3.12, 23.43], [5.81, 1.58, 23.26], [2.99, 9.96, 23.41], [7.9, 0.79, 24.13], [6.89, 4.31, 24.47], [5.18, 6.73, 6.55], [3.48, 8.5, 6.55], [1.52, 9.39, 7.47], [7.15, 5.89, 7.48], [4.33, 7.62, 7.38], [5.21, 8.48, 8.24], [3.46, 6.75, 8.25], [2.03, 9.29, 9.84], [6.63, 5.94, 9.84], [5.73, 8.35, 10.61], [2.93, 6.89, 10.62], [5.77, 5.08, 10.69], [4.93, 5.95, 11.55], [3.73, 9.29, 11.55], [2.29, 6.75, 12.99], [6.37, 8.48, 12.99], [4.33, 9.46, 13.85], [4.33, 5.78, 13.85], [7.22, 7.62, 13.85], [2.29, 8.48, 14.71], [6.37, 6.75, 14.71], [4.93, 9.29, 16.14], [3.73, 5.95, 16.14], [2.89, 8.31, 17.0], [5.77, 6.92, 17.0], [8.66, 5.08, 17.0], [7.82, 5.95, 17.86], [0.84, 9.29, 17.86], [5.27, 6.57, 19.29], [3.53, 8.29, 19.32], [1.54, 9.27, 20.21], [7.31, 5.68, 20.23], [4.41, 7.43, 20.15], [5.26, 8.31, 21.0], [3.58, 6.53, 21.02], [2.12, 9.03, 22.62], [6.66, 5.88, 22.61], [5.78, 8.26, 23.29], [3.03, 6.62, 23.35], [5.93, 5.0, 23.58], [5.02, 5.85, 24.41], [3.78, 9.16, 24.38], [-2.13, 9.52, 43.84], [-1.3, 7.11, 42.76], [0.35, 9.04, 41.83], [-1.29, 7.1, 39.98], [0.36, 9.04, 39.03], [-2.11, 9.52, 38.12], [0.36, 9.04, 36.26], [-2.11, 9.52, 35.32], [-1.29, 7.1, 34.38], [-2.11, 9.52, 32.53], [-1.3, 7.11, 31.62], [0.35, 9.04, 30.62], [-1.29, 7.07, 28.73], [0.35, 9.01, 27.92], [-2.14, 9.54, 26.81], [0.35, 2.27, 43.84], [-4.6, 10.01, 42.76], [2.82, 1.79, 41.83], [-4.59, 10.0, 39.98], [2.84, 1.78, 39.03], [0.36, 2.27, 38.12], [2.84, 1.78, 36.26], [0.36, 2.27, 35.32], [-4.59, 10.01, 34.38], [0.36, 2.27, 32.53], [-4.59, 10.0, 31.62], [2.83, 1.77, 30.64], [-4.61, 9.99, 28.72], [2.86, 1.81, 27.96], [0.55, 2.31, 26.65], [5.3, 8.07, 43.84], [6.13, 5.66, 42.76], [-3.78, 7.59, 41.83], [6.13, 5.65, 39.98], [-3.76, 7.59, 39.03], [5.31, 8.07, 38.12], [-3.76, 7.58, 36.26], [5.31, 8.07, 35.32], [6.13, 5.65, 34.38], [5.31, 8.07, 32.53], [6.14, 5.66, 31.62], [-3.76, 7.6, 30.62], [6.17, 5.66, 28.75], [-3.78, 7.57, 27.89], [5.22, 8.02, 26.63], [8.6, 5.17, 43.84], [9.42, 2.75, 42.76], [-0.48, 4.69, 41.83], [9.43, 2.75, 39.98], [-0.46, 4.68, 39.03], [-2.94, 5.17, 38.12], [-0.46, 4.68, 36.26], [-2.94, 5.17, 35.32], [9.43, 2.75, 34.38], [-2.94, 5.17, 32.53], [9.44, 2.75, 31.64], [-0.46, 4.68, 30.66], [9.49, 2.74, 28.74], [-0.43, 4.66, 28.0], [8.63, 5.14, 26.63], [7.77, 0.82, 43.84], [2.83, 8.56, 42.76], [10.25, 0.34, 41.83], [2.83, 8.55, 39.98], [10.26, 0.33, 39.03], [7.78, 0.82, 38.12], [10.26, 0.33, 36.26], [7.79, 0.82, 35.32], [2.83, 8.55, 34.38], [7.79, 0.81, 32.53], [2.83, 8.54, 31.62], [10.25, 0.32, 30.64], [2.83, 8.5, 28.74], [10.26, 0.31, 27.98], [7.86, 0.75, 26.79], [1.17, 6.62, 43.84], [2.0, 4.2, 42.76], [3.65, 6.14, 41.83], [2.01, 4.2, 39.98], [3.66, 6.13, 39.03], [1.18, 6.62, 38.12], [3.66, 6.13, 36.26], [1.19, 6.62, 35.32], [2.01, 4.2, 34.38], [1.19, 6.62, 32.53], [2.02, 4.2, 31.64], [3.67, 6.13, 30.64], [2.07, 4.19, 28.78], [3.66, 6.12, 27.93], [1.11, 6.48, 26.67], [4.47, 3.72, 43.84], [5.3, 1.3, 42.76], [6.95, 3.24, 41.83], [5.31, 1.3, 39.98], [6.96, 3.23, 39.03], [4.48, 3.72, 38.12], [6.96, 3.23, 36.26], [4.49, 3.72, 35.32], [5.31, 1.3, 34.38], [4.49, 3.72, 32.53], [5.31, 1.3, 31.62], [6.98, 3.24, 30.64], [5.33, 1.32, 28.74], [6.99, 3.24, 27.97], [4.63, 3.84, 26.65]], "largest_force_eV_per_A": 0.04}, "notes_on_the_results": {"warnings": ["Alone, the slab of Ag₂SO₄ carries a field, by which its bare levels were moved 0.12 eV.", "Alone, the slab of K₂O has states deep in its gap, as a face that isn't fully reconstructed does. Its bare levels, the dipole and the work may therefore be far from a real surface's, and so may the line-up where the crystals hardly bond.", "The joined cell has next to no gap in r²SCAN, so the offsets depend on how the states there are filled."]}, "run_times": ["structure search with the learned potential PET-MAD and D3 (273 atoms): 851 s on 16 vCPUs (AMD EPYC).", "r²SCAN+rVV10 potentials and edges of a bulk crystal in our DFT code, 2 runs (3 to 14 atoms): 7 to 8 s each on 16 vCPUs (AMD EPYC).", "HSE06 band edges of a bulk crystal in our DFT code, 2 runs (3 to 14 atoms): 5 to 24 s each on 16 vCPUs (AMD EPYC).", "r²SCAN+rVV10 relaxation of a slab in our DFT code, 3 runs (105 to 273 atoms): 145 to 1,700 s each on 16 vCPUs (Intel Xeon).", "r²SCAN+rVV10 single point of a slab in our DFT code, 3 runs (105 to 273 atoms): 69 to 494 s each on 16 vCPUs (AMD EPYC, Intel Xeon)."]}